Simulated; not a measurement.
{"series": "Light impurities in ordered TiTaN₂, at N vacancies", "what_changes": "the guest", "about": "These values are gathered from the members' own records, and the series may have further members that aren't given here. A pair of members is compared in the methods that have both. The methods disagree on it if two put it in opposite orders, each by more than any stated margin, and it's otherwise too close to tell if one is within that margin. Signs are counted likewise. A percentage is null where the mean size is within the margin. Agreement between methods doesn't show that they're right.", "quantities": [{"quantity": "the static solution energy from the guest's element, with the removed atom going to its own pure element, in eV", "methods_and_checks": ["Calculated in VASP, in an ideal crystal, at r²SCAN's structures, which began from learned potentials' searches. The other methods are single points. We found no sound measurement for this sort of guest and host, so these values are unchecked."], "members": [{"member": "H", "note": "The guest's element is taken as H₂ gas. Its own record lists a doubt.", "r²SCAN": 1.37, "r²SCAN+rVV10": 1.53, "PBEsol": 2.17, "RPBE": 1.4}, {"member": "B", "note": "The guest's element is taken as α-rhombohedral B. Its own record lists a doubt.", "r²SCAN": 1.16, "r²SCAN+rVV10": 1.34, "PBEsol": 1.82, "RPBE": 0.81}, {"member": "C", "note": "The guest's element is taken as diamond, which is not its standard state. Its own record lists a doubt.", "r²SCAN": 0.71, "r²SCAN+rVV10": 0.89, "PBEsol": 1.41, "RPBE": 0.45}, {"member": "O", "note": "The guest's element is taken as O₂ gas. Its own record lists a doubt.", "r²SCAN": -1.47, "r²SCAN+rVV10": -1.41, "PBEsol": -1.12, "RPBE": -1.35}, {"member": "F", "note": "The guest's element is taken as F₂ gas. Its own record lists a doubt.", "r²SCAN": -0.38, "r²SCAN+rVV10": -0.24, "PBEsol": 0.23, "RPBE": -0.34}, {"member": "Cl", "note": "The guest's element is taken as Cl₂ gas. Its own record lists a doubt.", "r²SCAN": 3.94, "r²SCAN+rVV10": 3.96, "PBEsol": 4.38, "RPBE": 3.98}], "agreement": {"margin": 0.03, "all methods": {"on_each_member's_sign": {"agree": 5, "disagree": 1}, "on_each_pair's_order": {"agree": 15, "disagree": 0}}, "r²SCAN+rVV10 against r²SCAN": {"on_each_member's_sign": {"agree": 6, "disagree": 0}, "on_each_pair's_order": {"agree": 15, "disagree": 0}, "mean_difference": 0.123, "mean_absolute_difference_as_percent_of_the_mean_size": 8.2, "mean_absolute_difference_in_changes_between_members_as_percent_of_their_mean_size": 3.6}, "PBEsol against r²SCAN": {"on_each_member's_sign": {"agree": 5, "disagree": 1}, "on_each_pair's_order": {"agree": 15, "disagree": 0}, "mean_difference": 0.593, "mean_absolute_difference_as_percent_of_the_mean_size": 39.4, "mean_absolute_difference_in_changes_between_members_as_percent_of_their_mean_size": 9.4}, "RPBE against r²SCAN": {"on_each_member's_sign": {"agree": 6, "disagree": 0}, "on_each_pair's_order": {"agree": 15, "disagree": 0}, "mean_difference": -0.0633, "mean_absolute_difference_as_percent_of_the_mean_size": 9.3, "mean_absolute_difference_in_changes_between_members_as_percent_of_their_mean_size": 10.0}}}, {"quantity": "the static binding energy of an interstitial guest to the vacancy, positive where they attract, in eV", "methods_and_checks": ["Calculated in VASP, in an ideal crystal, at r²SCAN's structures, which began from learned potentials' searches. The other methods are single points. We found no sound measurement for this sort of guest and host, so these values are unchecked."], "members": [{"member": "H", "note": "Its own record lists a doubt.", "r²SCAN": 2.31, "r²SCAN+rVV10": 2.36, "PBEsol": 2.79, "RPBE": 2.41}, {"member": "B", "note": "Its own record lists a doubt.", "r²SCAN": 3.94, "r²SCAN+rVV10": 4.06, "PBEsol": 4.84, "RPBE": 4.12}, {"member": "C", "note": "Its own record lists a doubt.", "r²SCAN": 4.87, "r²SCAN+rVV10": 4.98, "PBEsol": 5.79, "RPBE": 5.03}, {"member": "O", "note": "Its own record lists a doubt.", "r²SCAN": 3.95, "r²SCAN+rVV10": 4.06, "PBEsol": 5.14, "RPBE": 4.28}, {"member": "F", "note": "Its own record lists a doubt.", "r²SCAN": 3.23, "r²SCAN+rVV10": 3.34, "PBEsol": 4.54, "RPBE": 3.71}, {"member": "Cl", "note": "Its own record lists a doubt.", "r²SCAN": 4.82, "r²SCAN+rVV10": 4.97, "PBEsol": 5.93, "RPBE": 5.01}], "agreement": {"margin": 0.03, "all methods": {"on_each_member's_sign": {"agree": 6, "disagree": 0}, "on_each_pair's_order": {"agree": 13, "disagree": 1, "too_close_to_tell": 1}}, "r²SCAN+rVV10 against r²SCAN": {"on_each_member's_sign": {"agree": 6, "disagree": 0}, "on_each_pair's_order": {"agree": 13, "disagree": 0, "too_close_to_tell": 2}, "mean_difference": 0.108, "mean_absolute_difference_as_percent_of_the_mean_size": 2.8, "mean_absolute_difference_in_changes_between_members_as_percent_of_their_mean_size": 3.0}, "PBEsol against r²SCAN": {"on_each_member's_sign": {"agree": 6, "disagree": 0}, "on_each_pair's_order": {"agree": 13, "disagree": 1, "too_close_to_tell": 1}, "mean_difference": 0.985, "mean_absolute_difference_as_percent_of_the_mean_size": 25.6, "mean_absolute_difference_in_changes_between_members_as_percent_of_their_mean_size": 29.6}, "RPBE against r²SCAN": {"on_each_member's_sign": {"agree": 6, "disagree": 0}, "on_each_pair's_order": {"agree": 13, "disagree": 0, "too_close_to_tell": 2}, "mean_difference": 0.24, "mean_absolute_difference_as_percent_of_the_mean_size": 6.2, "mean_absolute_difference_in_changes_between_members_as_percent_of_their_mean_size": 13.8}}}]}